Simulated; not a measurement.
{"material": "amorphous Si₈₄Sc₁₆ oxynitride with 35% N", "family": "silicate, aluminate and oxynitride glasses", "design": {"Al": 0, "Mg": 0, "Sr": 0, "La": 0, "Y": 0, "Sc": 16, "Ta": 0, "Ti": 0, "nitrogen": 35}, "nominal_atomic_percent": {"Si": 31.89, "Sc": 6.07, "O": 40.32, "N": 21.71}, "method": "One small cell of this glass, which a learned potential quenched from the melt. r²SCAN in the DFT code relaxed the atoms without spin, in a cell whose volume the potential had set, and HSE06 was run on the result. A gap lies between a cell's highest filled and lowest empty levels at Γ, so tail and defect states count. The formation energy is from the elements' crystals and O₂ and N₂ molecules, with no correction. The quench is many orders of magnitude faster than any real melt's, and the glass has no hydrogen or pores, so a deposited film may be denser or lighter. This composition may crystallise, unmix or lose nitrogen when it is really melted.", "check_against_measurements": "None of these values has been checked against measurements.", "atoms_in_the_cell": {"N": 17, "O": 32, "Sc": 5, "Si": 25}, "shows_crystalline_order": false, "formation_energy_ev_per_atom": -2.275, "r2scan_gap_ev": 3.782, "hse06_gap_ev": 4.804, "relaxation": {"converged": true, "steps": 8, "energy_change_ev": -0.142, "largest_force_left_ev_per_angstrom": 0.033}, "structure_from_the_learned_potential": {"cubic_cell_side_angstrom": 10.012, "positions_angstrom": {"N": [[3.771, 8.546, 1.688], [6.112, 4.611, 0.331], [0.653, 4.838, 8.224], [5.813, 7.849, 7.942], [8.933, 4.633, 6.096], [8.545, 5.875, 0.186], [5.787, 9.347, 5.449], [8.431, 3.269, 8.978], [2.181, 0.787, 2.24], [2.63, 8.516, 4.427], [0.904, 4.7, 0.636], [4.092, 0.922, 3.743], [1.192, 3.892, 5.489], [5.642, 2.331, 9.564], [1.149, 9.142, 6.994], [8.795, 1.86, 6.797], [3.514, 4.372, 9.197]], "O": [[2.148, 6.594, 2.462], [7.78, 0.539, 9.021], [6.882, 6.902, 4.981], [1.344, 6.541, 6.12], [3.906, 3.086, 5.912], [9.625, 8.093, 2.135], [6.343, 7.399, 0.786], [2.332, 6.668, 9.28], [6.492, 3.483, 6.744], [9.851, 4.941, 3.405], [4.026, 3.038, 1.552], [7.001, 5.786, 2.629], [4.623, 6.723, 3.48], [6.682, 1.472, 3.745], [8.973, 2.601, 3.998], [5.778, 9.683, 0.191], [1.634, 9.046, 0.032], [0.336, 0.89, 8.825], [4.639, 5.44, 6.728], [8.735, 0.587, 2.298], [1.978, 1.282, 5.231], [3.503, 0.752, 9.95], [9.585, 8.252, 9.107], [5.681, 4.552, 4.508], [0.536, 9.851, 4.034], [2.645, 3.143, 3.55], [3.556, 8.037, 6.868], [4.79, 0.352, 7.751], [6.094, 9.174, 2.804], [8.314, 9.064, 4.368], [8.175, 8.74, 6.754], [7.709, 2.774, 1.552]], "Sc": [[0.43, 7.121, 0.653], [7.522, 8.558, 8.801], [9.629, 0.133, 5.921], [1.557, 4.741, 2.59], [4.272, 6.46, 8.285]], "Si": [[9.522, 4.65, 9.553], [4.995, 0.8, 9.295], [7.986, 1.897, 2.89], [2.282, 0.172, 3.962], [7.243, 8.405, 5.459], [2.478, 2.838, 5.203], [7.054, 5.893, 1.003], [8.889, 1.53, 8.462], [3.402, 1.98, 2.608], [8.092, 3.398, 6.951], [5.465, 8.65, 1.415], [2.091, 8.035, 6.087], [2.745, 9.78, 0.984], [0.742, 9.297, 8.642], [9.629, 3.957, 4.638], [6.039, 6.012, 3.906], [5.611, 0.247, 3.975], [3.281, 7.582, 3.092], [9.32, 9.312, 3.08], [7.043, 3.15, 0.106], [4.995, 8.939, 6.958], [4.647, 3.656, 0.133], [5.173, 4.133, 6.006], [0.598, 5.117, 6.571], [2.008, 5.054, 9.331]]}}, "structure_relaxed_by_dft": {"cubic_cell_side_angstrom": 10.012, "positions_angstrom": {"N": [[3.759, 8.565, 1.688], [6.141, 4.589, 0.371], [0.65, 4.831, 8.232], [5.813, 7.851, 7.929], [8.942, 4.635, 6.077], [8.551, 5.893, 0.191], [5.788, 9.337, 5.445], [8.422, 3.271, 8.972], [2.145, 0.798, 2.243], [2.618, 8.507, 4.412], [0.895, 4.696, 0.63], [4.105, 0.905, 3.712], [1.199, 3.831, 5.527], [5.629, 2.339, 9.57], [1.099, 9.094, 6.976], [8.737, 1.862, 6.782], [3.556, 4.493, 9.239]], "O": [[2.198, 6.558, 2.469], [7.757, 0.548, 9.016], [6.895, 6.879, 5.019], [1.394, 6.493, 6.122], [3.94, 3.077, 5.884], [9.713, 8.093, 2.158], [6.294, 7.367, 0.786], [2.252, 6.696, 9.289], [6.468, 3.549, 6.789], [9.904, 4.912, 3.423], [3.989, 3.046, 1.533], [7.027, 5.804, 2.643], [4.656, 6.76, 3.49], [6.703, 1.466, 3.759], [8.993, 2.577, 3.981], [5.775, 9.658, 0.175], [1.635, 9.085, 0.011], [0.302, 0.891, 8.754], [4.566, 5.458, 6.694], [8.731, 0.54, 2.301], [2.033, 1.272, 5.221], [3.527, 0.777, 9.993], [9.563, 8.278, 9.117], [5.687, 4.56, 4.506], [0.521, 9.867, 4.07], [2.65, 3.151, 3.539], [3.538, 8.08, 6.861], [4.785, 0.364, 7.759], [6.103, 9.179, 2.79], [8.324, 9.023, 4.381], [8.162, 8.743, 6.77], [7.708, 2.723, 1.545]], "Sc": [[0.45, 7.156, 0.611], [7.494, 8.567, 8.815], [9.595, 0.11, 5.932], [1.582, 4.723, 2.554], [4.253, 6.499, 8.265]], "Si": [[9.524, 4.649, 9.56], [5.003, 0.798, 9.303], [8.004, 1.86, 2.885], [2.28, 0.171, 3.96], [7.238, 8.388, 5.474], [2.509, 2.833, 5.187], [7.059, 5.894, 1.012], [8.855, 1.54, 8.441], [3.407, 1.979, 2.597], [8.072, 3.411, 6.934], [5.456, 8.648, 1.412], [2.076, 8.019, 6.072], [2.731, 9.802, 0.987], [0.727, 9.309, 8.63], [9.66, 3.914, 4.643], [6.059, 6.024, 3.917], [5.62, 0.247, 3.978], [3.294, 7.577, 3.083], [9.337, 9.29, 3.103], [7.037, 3.13, 0.11], [4.996, 8.949, 6.962], [4.652, 3.68, 0.14], [5.16, 4.167, 6.004], [0.612, 5.086, 6.576], [2.003, 5.077, 9.348]]}}, "run_times": ["a learned potential's quench at 7 K/ps in LAMMPS, 4 melts to a run, 4 runs (398 to 403 atoms): 4,019 to 4,262 s each on 4 vCPUs (AMD EPYC).", "a learned potential's quench of 6 small cells in LAMMPS (79 atoms): 271 s on 4 vCPUs (AMD EPYC).", "r²SCAN relaxation, 6 runs (79 to 82 atoms): 26 to 61 s each on 16 vCPUs (Intel Xeon).", "r²SCAN single point, 6 runs (79 to 82 atoms): 8 to 14 s each on 16 vCPUs (Intel Xeon).", "HSE06 single point, 6 runs (79 to 82 atoms): 26 to 41 s each on 16 vCPUs (AMD EPYC, Intel Xeon)."]}